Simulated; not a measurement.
{"formula": "Cs2KTmF6", "space_group": "Fm-3m", "property": "effective masses", "method": {"name": "r²SCAN without spin–orbit coupling or phonons, as the bare bands' conductivity masses, averaged over each edge's carriers at 300 K", "program": "Our DFT code and BoltzTraP2 26.3.1"}, "notes": ["The distance to the next band is the least at one k-point, among the states within 0.1 eV of the edge.", "Real 4f levels, which are left out, can lie within the gap, and then take the place of a band edge.", "The remaining notes are on the crystal's structure and ground state.", "Tm is calculated as trivalent, with its 4f electrons held in the core, so their moment and levels are left out. Its PAW file is pslibrary's, regenerated with an added f projector that was set by agreement with VASP.", "Tm's empty 4f level may really lie below the conduction band, and narrow the gap.", "The gap in r²SCAN is usually too narrow, unless a real 4f level lies inside it."], "caution": "Some of these results are doubtful; see the notes after them.", "structure": {"cell": {"a": 9.361}, "sites": [["Cs", "8c", 0.25, 0.25, 0.25], ["K", "4a", 0, 0, 0], ["Tm", "4b", 0.5, 0.5, 0.5], ["F", "24e", 0.273, 0, 0]], "relaxed_in": "r²SCAN", "starting_structure": "a guess, made by putting other elements into another crystal's structure, and relaxing or resizing it with learned potentials"}, "values": {"electron_mass_mₑ": 0.48, "electron_density_of_states_mass_mₑ": 0.47, "effective_density_of_conduction_states_at_300_K_per_cm3": 8.2e+18, "conduction_bottom_at": "Γ", "distance_to_the_next_conduction_band_eV": 1.08, "hole_mass_mₑ": 12, "hole_density_of_states_mass_mₑ": 31, "effective_density_of_valence_states_at_300_K_per_cm3": 4.3e+21, "valence_top_at": "Γ", "distance_to_the_next_valence_band_eV": 0.0}, "ground_state": {"method": "r²SCAN", "program": "our DFT code", "energy_above_hull_meV_per_atom": 0, "magnetic_order_without_4f_moments": "none"}, "notes_on_the_results": {"notes": ["Three bands meet at the valence top, to within 5 meV."], "on_the_method": {"known_error": "We have no test on bands as narrow as its holes', whose masses depend strongly on the functional, and whose real carriers often hop as small polarons."}}, "run_times": {"this_property": ["Our DFT code, r²SCAN single point with band energies, 3 runs (10 atoms, 4×4×4 k-mesh): from 8 s (bands at 20 k-points) to 29 s (bands at 110 k-points) on 4 vCPUs (Intel Xeon), summing to 48 s.", "Our DFT code, r²SCAN single point with band energies, 2 runs (10 atoms, 4×4×4 k-mesh, bands at 320 k-points): 11 to 20 s each on 16 vCPUs (Intel Xeon).", "BoltzTraP2, band interpolation and Boltzmann transport (10 atoms, 13 bands, 152 irreducible k-points): 8 s on 4 vCPUs (AMD EPYC).", "Together these used 12 vCPU-minutes."]}}